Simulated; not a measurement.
{"formula": "Ra3SrS4", "space_group": "Cmmm", "property": "effective masses", "method": {"name": "r²SCAN+rVV10 without spin–orbit coupling or phonons, as the bare bands' conductivity masses, averaged over each edge's carriers at 300 K", "program": "The DFT code and BoltzTraP2 26.3.1", "known_error": "In our tests against HSE06 with spin–orbit coupling, r²SCAN's mean masses were 8% off for the electrons of 12 semiconductors and 13% off for the holes of nine, which were mostly too light."}, "notes": ["A carrier's mass is the harmonic mean over directions.", "The distance to the next band is the least at one k-point, among the states within 0.1 eV of the edge.", "Spin–orbit coupling on its heavy atoms can change the masses markedly.", "Coordinates of k are in the reciprocal axes of the conventional cell.", "The remaining notes are on the crystal's structure and ground state.", "Nearly all the compounds of Ra from which the hull is built are copies of like elements' compounds, so a missing competing phase is likelier than usual.", "The gap in r²SCAN+rVV10 is typically 20 to 30% too narrow, by our tests.", "With spin–orbit coupling a gap in r²SCAN+rVV10 is usually too narrow, so it needn't be nearer the real one than the gap without."], "structure": {"cell": {"a": 9.138, "b": 12.9, "c": 4.559}, "sites": [["Ra", "2a", 0, 0, 0], ["Ra", "4f", 0.25, 0.25, 0.5], ["Sr", "2b", 0.5, 0, 0], ["S", "4h", 0.2636, 0, 0.5], ["S", "4i", 0, 0.2578, 0]], "relaxed_in": "r²SCAN+rVV10", "starting_structure": "a guess, made by putting other elements into another crystal's structure, with its cell estimated from like compounds, by learned potentials and a fit to DFT's volumes"}, "values": {"electron_mass_mₑ": 0.49, "electron_masses_by_direction_mₑ": {"along b": 0.42, "along c": 0.53, "along a": 0.53}, "electron_density_of_states_mass_mₑ": 0.64, "effective_density_of_conduction_states_at_300_K_per_cm3": 1.3e+19, "conduction_bottom_at": "zone-boundary point k = (0, 1, 0.5)", "distance_to_the_next_conduction_band_eV": 0.06, "hole_mass_mₑ": 1.0, "hole_masses_by_direction_mₑ": {"along b": 0.92, "along a": 1.1, "along c": 1.1}, "hole_density_of_states_mass_mₑ": 3.3, "effective_density_of_valence_states_at_300_K_per_cm3": 1.5e+20, "valence_top_at": "zone-boundary point k = (0, 1, 0.5)", "distance_to_the_next_valence_band_eV": 0.0}, "ground_state": {"method": "r²SCAN+rVV10", "program": "dft", "energy_above_hull_meV_per_atom": 33, "magnetic_order": "none"}, "run_times": {"this_property": ["r²SCAN+rVV10 single point with band energies (8 atoms, 32 k-points, bands at 48 k-points): 12 s on 4 vCPUs (AMD EPYC).", "r²SCAN+rVV10 single point with band energies, 5 runs (8 atoms, 32 k-points): from 11 s (bands at 267 k-points) to 42 s (bands at 320 k-points) on 16 vCPUs, summing to 90 s.", "BoltzTraP2, band interpolation and Boltzmann transport (8 atoms, 7 bands, 808 irreducible k-points): 26 s on 4 vCPUs (AMD EPYC).", "Together these used 27 vCPU-minutes."]}}